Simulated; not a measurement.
{"formula": "Ca3(SeO3)2Cl2", "space_group": "C2", "property": "orbital make-up of the electronic states", "method": {"name": "r²SCAN, with Löwdin's projections of the states", "program": "our DFT code", "known_error": "In our tests on 61 crystals, our DFT code and VASP agreed within 0.05 eV on a centre and 1 point on a share nine times in ten, but another choice of orbitals often changes a share by 10 to 60% of itself, and typically moves a centre by 0.1 eV, or by 0.3 for an early metal's d and 0.7 for a metal's p."}, "notes": ["Our DFT code projects the states on free atoms' orbitals, made orthogonal by Löwdin's method, and our own script averages over energy, so counts and shares are approximate.", "A shell's centre is the mean energy of the middle 80% of its filled states, over all its element's atoms, and its marks are the means around their 10% and 90% points. Its count includes its share of the bonds, so a formally empty shell has one too.", "What a shell has below the lowest energy that is counted, as in the 2s bands of N, O and F, is left out, so its count can be short.", "Energies are from the valence-band top, and states are counted down to −12 eV. A shell may have gaps between its marks, so its centre is a mean and needn't be a level. Weight in a distant band can pull a mark far out, and the centre too.", "The shares of the highest filled and the lowest empty state are means over any states that are degenerate with them. Those within 0.3 eV can differ, since a flatter band nearby can outweigh that state.", "The rest of the states lies in shells that aren't named, such as most elements' outer s, or in no orbital, as between the atoms. Most metals' empty p shells aren't projected on, so their neighbours' counts and shares take in part of that weight.", "The empty d shell of Ca is projected on for the shares, and not for the counts.", "The d shell of Ca is wide enough to take in part of the neighbours' states, so its weight in the filled states can be too high.", "These states are calculated without spin–orbit coupling, which would split Se 4p.", "The remaining notes are on the crystal's structure and ground state.", "The gap in r²SCAN is typically 20 to 30% too narrow, by our tests."], "values": {"filled_shells": {"Se 4p": {"electrons_per_atom": 2.1, "centre_eV": -4.91, "lower_mark_eV": -6.1, "upper_mark_eV": -1.3}, "Cl 3p": {"electrons_per_atom": 5.8, "centre_eV": -1.74, "lower_mark_eV": -2.7, "upper_mark_eV": -0.9}, "O 2p": {"electrons_per_atom": 5.0, "centre_eV": -2.69, "lower_mark_eV": -5.8, "upper_mark_eV": -0.8}}, "shares_within_0.3_eV_of_the_valence_band_top_percent": {"O 2p": 74, "Se 4p": 9, "Cl 3p": 5, "Ca 3d": 2, "the rest": 10}, "shares_within_0.3_eV_of_the_conduction_band_bottom_percent": {"Se 4p": 48, "O 2p": 20, "Ca 3d": 12, "Cl 3p": 1, "the rest": 19}, "shares_of_the_highest_filled_state_percent": {"O 2p": 76, "Se 4p": 9, "Cl 3p": 4, "Ca 3d": 2, "the rest": 9}, "shares_of_the_lowest_empty_state_percent": {"Se 4p": 46, "O 2p": 18, "Ca 3d": 17, "Cl 3p": 1, "the rest": 18}}, "structure": {"cell": {"a": 12.502, "b": 5.4, "c": 6.512, "beta": 97.77}, "sites": [["Ca", "2a", 0, 0, 0], ["Ca", "4c", 0.2179, 0.5534, 0.2053], ["Se", "4c", 0.0892, 0.5556, 0.7354], ["Cl", "4c", 0.1631, 0.085, 0.3816], ["O", "4c", 0.0371, 0.623, 0.2237], ["O", "4c", 0.1254, 0.3029, 0.8886], ["O", "4c", 0.154, 0.7818, 0.8942]], "relaxed_in": "r²SCAN", "starting_structure": "a guess, made by putting other elements into another crystal's structure, and relaxing or resizing it with learned potentials"}, "ground_state": {"method": "r²SCAN", "program": "our DFT code", "energy_above_hull_meV_per_atom": 0, "magnetic_order": "none"}, "run_times": {"this_property": ["Our DFT code, r²SCAN single point with density of states, 2 runs (13 atoms, 100 k-points, 1,089-point k-mesh for the density of states): 34 to 38 s each on 16 vCPUs (AMD EPYC).", "Of these, the runs added for the analysis of the shells (methods run: r²SCAN) used 9.1 vCPU-minutes.", "Of these, the runs added for the analysis of the band edges (methods run: r²SCAN) used 10 vCPU-minutes.", "A calculation may also rest on runs that weren't added for it."]}}